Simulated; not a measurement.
{"formula": "RaAlSi5O2N7", "space_group": "P1", "property": "orbital make-up of the electronic states", "method": {"name": "r²SCAN, with Löwdin's projections of the states", "program": "our DFT code", "known_error": "In our tests on 61 crystals, our DFT code and VASP agreed within 0.05 eV on a centre and 1 point on a share nine times in ten, but another choice of orbitals often changes a share by 10 to 60% of itself, and typically moves a centre by 0.1 eV, or by 0.3 for an early metal's d and 0.7 for a metal's p."}, "notes": ["Our DFT code projects the states on free atoms' orbitals, made orthogonal by Löwdin's method, and our own script averages over energy, so counts and shares are approximate.", "A shell's centre is the mean energy of the middle 80% of its filled states, over all its element's atoms, and its marks are the means around their 10% and 90% points. Its count includes its share of the bonds, so a formally empty shell has one too.", "What a shell has below the lowest energy that is counted, as in the 2s bands of N, O and F, is left out, so its count can be short.", "Energies are from the valence-band top, and states are counted down to −12 eV. A shell may have gaps between its marks, so its centre is a mean and needn't be a level. Weight in a distant band can pull a mark far out, and the centre too.", "The shares of the highest filled and the lowest empty state are means over any states that are degenerate with them. Those within 0.3 eV can differ, since a flatter band nearby can outweigh that state.", "The empty d shell of Ra is projected on for the shares, and not for the counts.", "The d shell of Ra is wide enough to take in part of the neighbours' states, so its weight in the filled states can be too high.", "The values leave out spin–orbit coupling.", "The remaining notes are on the crystal's structure and ground state.", "Nearly all the compounds of Ra from which the hull is built are copies of like elements' compounds, so a missing competing phase is likelier than usual.", "The gap in r²SCAN is typically 20 to 30% too narrow, by our tests."], "caution": "Some of these results are doubtful; see the notes after them.", "structure": {"cell": {"a": 4.906, "b": 6.788, "c": 6.842, "alpha": 74.27, "beta": 69.6, "gamma": 69.08}, "sites": [["Ra", "1a", 0, 0, 0], ["Al", "1a", 0.6393, 0.5159, 0.153], ["Si", "1a", 0.1379, 0.3196, 0.3404], ["Si", "1a", 0.3053, 0.8423, 0.4824], ["Si", "1a", 0.3211, 0.4484, 0.8602], ["Si", "1a", 0.6323, 0.1279, 0.5418], ["Si", "1a", 0.8088, 0.6413, 0.6639], ["O", "1a", 0.4378, 0.7595, 0.2537], ["O", "1a", 0.8899, 0.485, 0.4967], ["N", "1a", 0.0321, 0.085, 0.4559], ["N", "1a", 0.056, 0.4328, 0.1046], ["N", "1a", 0.1322, 0.6682, 0.6884], ["N", "1a", 0.457, 0.2097, 0.7773], ["N", "1a", 0.5028, 0.2871, 0.3276], ["N", "1a", 0.5885, 0.5396, 0.8933], ["N", "1a", 0.5891, 0.8788, 0.5536]], "relaxed_in": "r²SCAN", "starting_structure": "a guess, made by putting other elements into another crystal's structure, with its cell estimated from like compounds, by learned potentials and a fit to DFT's volumes"}, "values": {"filled_shells": {"Al 3p": {"electrons_per_atom": 0.8, "centre_eV": -4.26, "lower_mark_eV": -7.7, "upper_mark_eV": -1.9}, "Si 3p": {"electrons_per_atom": 1.1, "centre_eV": -5.1, "lower_mark_eV": -7.9, "upper_mark_eV": -2.4}, "O 2p": {"electrons_per_atom": 5.2, "centre_eV": -4.37, "lower_mark_eV": -8.1, "upper_mark_eV": -2.0}, "N 2p": {"electrons_per_atom": 4.6, "centre_eV": -3.4, "lower_mark_eV": -7.3, "upper_mark_eV": -0.8}}, "shares_within_0.3_eV_of_the_valence_band_top_percent": {"N 2p": 86, "O 2p": 5, "Si 3p": 3, "Ra 6d": 2, "the rest": 4}, "shares_within_0.3_eV_of_the_conduction_band_bottom_percent": {"Ra 6d": 7, "Si 3p": 5, "N 2p": 3, "Al 3p": 2, "O 2p": 1, "the rest": 82}, "shares_of_the_highest_filled_state_percent": {"N 2p": 87, "O 2p": 7, "Si 3p": 2, "Ra 6d": 1, "the rest": 4}, "shares_of_the_lowest_empty_state_percent": {"Si 3p": 3, "Ra 6d": 3, "Al 3p": 2, "N 2p": 1, "the rest": 91}}, "ground_state": {"method": "r²SCAN", "program": "our DFT code", "energy_above_hull_meV_per_atom": 0, "magnetic_order": "none"}, "notes_on_the_results": {"notes": ["The rest of the states lies in shells that aren't named, such as most elements' outer s, or in no orbital, as between the atoms. At the conduction-band bottom it is so large that the named shells are a poor description. Most metals' empty p shells aren't projected on, so their neighbours' counts and shares take in part of that weight."]}, "run_times": {"this_property": ["Our DFT code, r²SCAN single point with density of states, 2 runs (16 atoms, 96 k-points, 1,053-point k-mesh for the density of states): 1.7 to 2.1 min each on 16 vCPUs (Intel Xeon).", "Of these, the runs added for the analysis of the shells (methods run: r²SCAN) used 28 vCPU-minutes.", "Of these, the runs added for the analysis of the band edges (methods run: r²SCAN) used 33 vCPU-minutes.", "A calculation may also rest on runs that weren't added for it."]}}